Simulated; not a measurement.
{"series": "Wet etching by HF₂⁻, with 3 further water molecules: M(OH)₂(H₂O)–OSi(OH)₃", "what_changes": "the element M", "about": "These values are gathered from the members' own records, and the series may have further members that aren't given here. A pair of members is compared in the methods that have both. The methods disagree on it if two put it in opposite orders, each by more than any stated margin, and it's otherwise too close to tell if one is within that margin. Signs are counted likewise. A percentage is null where the mean size is within the margin. Agreement between methods doesn't show that they're right.", "quantities": [{"quantity": "the free-energy barrier at 25 °C, in kJ/mol, as the largest rise from the separate reactants, their complex or an intermediate", "methods_and_checks": ["Each cluster is a free molecule, whose name gives the bond that breaks after a dash, or as atoms 1 and 2 of its SMILES, and one step's rate isn't a film's etch rate. The functionals' values are def2-TZVPD single points by PySCF 2.15.1, in SMD water unless another continuum is named, on B3LYP-D4's structures, which a learned potential proposed, and with B3LYP-D4's vibrations. Any CCSD(T) is Psi4 1.11's DLPNO, with MP2's correction to the basis limit and ωB97M-V's solvation. The separate reactants are the cluster alone, and the etchant with its waters, each at 1 mol/L but for water, which is pure. Every method's barrier is along the path whose top is the lowest found by ωB97M-V, though it may start from a minimum beside that path, and every method's highest free energy is on that same path, which needn't be the lowest by the other methods. These calculations missed their check against measurements. ωB97M-V's barriers are 13 kJ/mol (17%) off on average for molecules in water, and order 49 of 53 clearly different pairs rightly, but its differences are about as far off as the measured ones are large. Against films' etch rates it's 27 kJ/mol (30%) off for Si, Ge and their compounds, and 44 (54%) too low for metals' oxides. It orders only 24 of 35 clear pairs of films rightly, and wrongly makes nitride faster than silica in dilute HF, and Ge slower than Si in H₂O₂.", "A metal starts with at most four neighbours here, fewer than it has in many solids, and so may react far more easily than its film. Its levels include its uptake of water, which is taken to be fast, so they aren't like for like with a nonmetal's. It can take up only the case's own few waters, which it shares with any second metal, so it may still have too few."], "members": [{"member": "Al(OH)₂(H₂O)–OSi(OH)₃", "note": "Binding first.", "ωB97M-V": 59.6, "PBE0-D3(BJ)": 57.2, "r²SCAN-D4": 46.5, "LC-ωPBE-D3(BJ)": 54.6, "CCSD(T)": 69.7, "ωB97M-V in C-PCM": 66.7}, {"member": "Ga(OH)₂(H₂O)–OSi(OH)₃", "note": "Binding first.", "ωB97M-V": 34.0, "PBE0-D3(BJ)": 37.0, "r²SCAN-D4": 34.7, "LC-ωPBE-D3(BJ)": 34.5, "ωB97M-V in C-PCM": 36.1}, {"member": "In(OH)₂(H₂O)–OSi(OH)₃", "note": "Binding first.", "ωB97M-V": 35.4, "PBE0-D3(BJ)": 36.3, "r²SCAN-D4": 32.4, "LC-ωPBE-D3(BJ)": 34.9, "ωB97M-V in C-PCM": 31.4}, {"member": "Sc(OH)₂(H₂O)–OSi(OH)₃", "note": "Binding first.", "ωB97M-V": 46.0, "PBE0-D3(BJ)": 38.2, "r²SCAN-D4": 39.1, "LC-ωPBE-D3(BJ)": 44.2, "ωB97M-V in C-PCM": 41.6}, {"member": "Y(OH)₂(H₂O)–OSi(OH)₃", "note": "Binding first.", "ωB97M-V": 33.4, "PBE0-D3(BJ)": 32.6, "r²SCAN-D4": 28.9, "LC-ωPBE-D3(BJ)": 32.3, "ωB97M-V in C-PCM": 33.2}], "agreement": {"margin": 4.0, "all methods": {"on_each_member's_sign": {"agree": 5, "disagree": 0}, "on_each_pair's_order": {"agree": 5, "disagree": 0, "too_close_to_tell": 5}}, "PBE0-D3(BJ) against ωB97M-V": {"on_each_member's_sign": {"agree": 5, "disagree": 0}, "on_each_pair's_order": {"agree": 5, "disagree": 0, "too_close_to_tell": 5}, "mean_difference": -1.42, "mean_absolute_difference_as_percent_of_the_mean_size": 7.1, "mean_absolute_difference_in_changes_between_members_as_percent_of_their_mean_size": 38.7}, "r²SCAN-D4 against ωB97M-V": {"on_each_member's_sign": {"agree": 5, "disagree": 0}, "on_each_pair's_order": {"agree": 7, "disagree": 0, "too_close_to_tell": 3}, "mean_difference": -5.36, "mean_absolute_difference_as_percent_of_the_mean_size": 13.5, "mean_absolute_difference_in_changes_between_members_as_percent_of_their_mean_size": 48.9}, "LC-ωPBE-D3(BJ) against ωB97M-V": {"on_each_member's_sign": {"agree": 5, "disagree": 0}, "on_each_pair's_order": {"agree": 7, "disagree": 0, "too_close_to_tell": 3}, "mean_difference": -1.58, "mean_absolute_difference_as_percent_of_the_mean_size": 4.3, "mean_absolute_difference_in_changes_between_members_as_percent_of_their_mean_size": 19.1}, "ωB97M-V in C-PCM against ωB97M-V": {"on_each_member's_sign": {"agree": 5, "disagree": 0}, "on_each_pair's_order": {"agree": 7, "disagree": 0, "too_close_to_tell": 3}, "mean_difference": 0.12, "mean_absolute_difference_as_percent_of_the_mean_size": 8.5, "mean_absolute_difference_in_changes_between_members_as_percent_of_their_mean_size": 45.2}}}, {"quantity": "the path's highest free energy above the separate reactants at 25 °C, in kJ/mol", "methods_and_checks": ["Each cluster is a free molecule, whose name gives the bond that breaks after a dash, or as atoms 1 and 2 of its SMILES, and one step's rate isn't a film's etch rate. The functionals' values are def2-TZVPD single points by PySCF 2.15.1, in SMD water unless another continuum is named, on B3LYP-D4's structures, which a learned potential proposed, and with B3LYP-D4's vibrations. Any CCSD(T) is Psi4 1.11's DLPNO, with MP2's correction to the basis limit and ωB97M-V's solvation. The separate reactants are the cluster alone, and the etchant with its waters, each at 1 mol/L but for water, which is pure. Every method's barrier is along the path whose top is the lowest found by ωB97M-V, though it may start from a minimum beside that path, and every method's highest free energy is on that same path, which needn't be the lowest by the other methods. These calculations missed their check against measurements. ωB97M-V's barriers are 13 kJ/mol (17%) off on average for molecules in water, and order 49 of 53 clearly different pairs rightly, but its differences are about as far off as the measured ones are large. Against films' etch rates it's 27 kJ/mol (30%) off for Si, Ge and their compounds, and 44 (54%) too low for metals' oxides. It orders only 24 of 35 clear pairs of films rightly, and wrongly makes nitride faster than silica in dilute HF, and Ge slower than Si in H₂O₂.", "A metal starts with at most four neighbours here, fewer than it has in many solids, and so may react far more easily than its film. Its levels include its uptake of water, which is taken to be fast, so they aren't like for like with a nonmetal's. It can take up only the case's own few waters, which it shares with any second metal, so it may still have too few."], "members": [{"member": "Al(OH)₂(H₂O)–OSi(OH)₃", "ωB97M-V": 12.5, "PBE0-D3(BJ)": 11.3, "r²SCAN-D4": -1.1, "LC-ωPBE-D3(BJ)": 20.2, "CCSD(T)": 24.3, "ωB97M-V in C-PCM": 5.1}, {"member": "Ga(OH)₂(H₂O)–OSi(OH)₃", "ωB97M-V": 17.7, "PBE0-D3(BJ)": 9.5, "r²SCAN-D4": -4.2, "LC-ωPBE-D3(BJ)": 21.4, "ωB97M-V in C-PCM": 9.1}, {"member": "In(OH)₂(H₂O)–OSi(OH)₃", "ωB97M-V": -18.9, "PBE0-D3(BJ)": -6.9, "r²SCAN-D4": -36.5, "LC-ωPBE-D3(BJ)": -5.9, "ωB97M-V in C-PCM": -34.9}, {"member": "Sc(OH)₂(H₂O)–OSi(OH)₃", "ωB97M-V": -38.7, "PBE0-D3(BJ)": -22.6, "r²SCAN-D4": -47.7, "LC-ωPBE-D3(BJ)": -24.5, "ωB97M-V in C-PCM": -48.4}, {"member": "Y(OH)₂(H₂O)–OSi(OH)₃", "ωB97M-V": -55.7, "PBE0-D3(BJ)": -43.4, "r²SCAN-D4": -63.4, "LC-ωPBE-D3(BJ)": -45.0, "ωB97M-V in C-PCM": -92.9}], "agreement": {"margin": 4.0, "all methods": {"on_each_member's_sign": {"agree": 3, "disagree": 1, "too_close_to_tell": 1}, "on_each_pair's_order": {"agree": 9, "disagree": 0, "too_close_to_tell": 1}}, "PBE0-D3(BJ) against ωB97M-V": {"on_each_member's_sign": {"agree": 5, "disagree": 0}, "on_each_pair's_order": {"agree": 9, "disagree": 0, "too_close_to_tell": 1}, "mean_difference": 6.2, "mean_absolute_difference_as_percent_of_the_mean_size": 34.7, "mean_absolute_difference_in_changes_between_members_as_percent_of_their_mean_size": 31.4}, "r²SCAN-D4 against ωB97M-V": {"on_each_member's_sign": {"agree": 3, "disagree": 1, "too_close_to_tell": 1}, "on_each_pair's_order": {"agree": 9, "disagree": 0, "too_close_to_tell": 1}, "mean_difference": -14.0, "mean_absolute_difference_as_percent_of_the_mean_size": 48.6, "mean_absolute_difference_in_changes_between_members_as_percent_of_their_mean_size": 18.7}, "LC-ωPBE-D3(BJ) against ωB97M-V": {"on_each_member's_sign": {"agree": 5, "disagree": 0}, "on_each_pair's_order": {"agree": 9, "disagree": 0, "too_close_to_tell": 1}, "mean_difference": 9.86, "mean_absolute_difference_as_percent_of_the_mean_size": 34.4, "mean_absolute_difference_in_changes_between_members_as_percent_of_their_mean_size": 13.3}, "ωB97M-V in C-PCM against ωB97M-V": {"on_each_member's_sign": {"agree": 5, "disagree": 0}, "on_each_pair's_order": {"agree": 9, "disagree": 0, "too_close_to_tell": 1}, "mean_difference": -15.8, "mean_absolute_difference_as_percent_of_the_mean_size": 55.0, "mean_absolute_difference_in_changes_between_members_as_percent_of_their_mean_size": 33.8}}}]}